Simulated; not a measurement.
{"formula": "Hf8Si", "space_group": "I4/mmm", "property": "plasma frequency and Fermi velocity", "method": {"name": "r²SCAN", "program": "The DFT code and BoltzTraP2 26.3.1", "known_error": "In our tests on 28 metals, its plasma frequencies missed the measured ones by 13% in the median and were mostly too high, most of all in the magnets Fe and FeSn, at 1.7 and 2.6 times the measured."}, "notes": ["BoltzTraP2 interpolated the bands from 692 irreducible k-points. The sums over the Fermi surface are at 300 K, without spin–orbit coupling. The plasma frequency is Drude's, unscreened. All electrons are taken to have one mean free path λ, which isn't calculated. Correlations that make electrons heavier are left out."], "values": {"plasma_frequency_eV": 3.0, "rms_fermi_velocity_1e5_m_per_s": 2.8, "resistivity_times_mean_free_path_1e-16_ohm_m2": 17.2, "lowest_plasma_frequency_eV": 2.96, "highest_plasma_frequency_eV": 3.06, "resistivity_times_mean_free_path_along_best_axis_1e-16_ohm_m2": 15.9, "resistivity_times_mean_free_path_along_worst_axis_1e-16_ohm_m2": 17.9}, "structure": {"cell": {"a": 9.376, "c": 4.28}, "sites": [["Hf", "8h", 0.3381, 0.3381, 0], ["Hf", "8i", 0.3285, 0, 0], ["Si", "2a", 0, 0, 0]], "relaxed_in": "r²SCAN", "starting_structure": "a guess, made by putting other elements into a known structure and scaling its cell"}, "ground_state": {"method": "r²SCAN", "program": "dft", "energy_above_hull_meV_per_atom": 174, "magnetic_order": "none"}, "notes_on_the_results": {"notes": ["The plasma frequency is 2.96 eV in the ab plane and 3.06 along c, with a root mean square of 3.00. On their own k-mesh, these sums have 0.91 states per eV and atom at the Fermi level.", "The resistivity times λ is 17.9 × 10⁻¹⁶ Ω m² in the ab plane and 15.9 along c, with a harmonic mean of 17.2."]}, "run_times": {"this_property": ["r²SCAN single point with band energies (9 atoms, 320 k-points, bands at 48 k-points): 31 s on 4 vCPUs (AMD EPYC).", "r²SCAN single point with band energies, 6 runs (9 atoms, 320 k-points): from 10 s (bands at 110 k-points) to 32 s (bands at 692 k-points) on 16 vCPUs (AMD EPYC), summing to 2.3 min.", "BoltzTraP2, band interpolation and Boltzmann transport, 4 runs (9 atoms, 7 bands): from 3 s (48 irreducible k-points) to 6 s (692 irreducible k-points) on 4 vCPUs (AMD EPYC), summing to 15 s.", "Together these used 40 vCPU-minutes."]}}